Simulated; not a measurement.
{"property": "segregation of a dopant, solute or vacancy to a planar fault", "host": "Si", "host_structure": "diamond-cubic", "fault": "coherent twin boundary on (1 1 1)", "guest": "Ti on a site of Si, neutral", "series": ["Guests on sites of Si at the coherent twin boundary on (1 1 1) in diamond-cubic Si"], "definition": "A segregation energy is that of the cell with the guest at a site, less that with it at the reference, 8.2 Å from the fault's middle. A negative one means that the fault binds the guest. The record is for this charge alone, which needn't be the stable one.", "method": "r²SCAN in VASP 6.6.1, with plane waves and PAW, in a fixed periodic cell of 288 sites, in which the faults lie 19 Å apart and the guest 13.3 Å from its images. The learned potential PET-MAD, which knows no charge, relaxed 24 starts, with the guest or its neighbours pushed off each site. r²SCAN relaxed every atom, from each ideal site, shaken and without symmetry. It took the PAW files Si and Ti_sv, and our own optimiser moved the atoms. Any Bader charges are critic2's, on VASP's grid, and any moments are within the PAW spheres. The plane waves had a cutoff of 350 eV, with Gaussian smearing of 0.01 eV, and energies are taken to zero width. The k-mesh was 2×2×1, shifted off Γ. Each final structure was run with and without spin, unless it had closed shells and a gap of over 0.4 eV, and the lower state kept. HSE06 and PBEsol repeated the main sites as single points on r²SCAN's structures, at 350 and 350 eV. The structures were scaled by 0.999 for PBEsol, which brings the pure host to that functional's own volume. HSE06 began from r²SCAN's spin, at the one k-point (¼, ¼, ¼) and with a coarser grid for the orbitals, and its energies add r²SCAN's change from those to its own mesh and grid. There is no spin–orbit coupling, and no vibration or temperature. Neighbours are listed out to 2.87 Å, or to 1.22 times the nearest one's distance if that is more. The clean fault's and the perfect crystal's values are from smaller cells, with their own meshes and cutoffs.", "known_errors": "No segregation energy has been checked against a measurement. Wider or longer cells moved ten guests' energies by 0.003 eV (3%) on average, and at most by 0.019. A search with about three times the starts, and harder shakes, changed one of 32 cases drawn at random by over 0.01 eV: an interstitial H, by 0.08. None of those guests had a lone pair. Any checks and tests that are quoted were made in another program, our DFT code, on like cells. On 33 cases in semiconductors, the two programs' segregation energies differed on average by 0.005 eV (2%) in r²SCAN and 0.004 (2%) in HSE06, and at most by 0.04 of 1.5 eV.", "segregation_energy_on_the_site_nearest_the_fault's_middle_eV": {"r2SCAN": -0.028, "HSE06": -0.027, "PBEsol": -0.028}, "agreement": "The methods agree on the sign. They span 0.001, or 4% of their mean size.", "lowest_site_near_the_fault": {"height_ang": -1.97, "segregation_energy_eV": {"r2SCAN": -0.042, "HSE06": -0.035, "PBEsol": -0.033}}, "sites": [{"height_ang": -1.19, "segregation_energy_eV": {"r2SCAN": -0.028, "HSE06": -0.027, "PBEsol": -0.028}, "r2SCAN": {"without_the_guest": {"stacking": "hexagonal", "neighbours_ang": "3 Si at 2.356, 1 Si at 2.374"}, "neighbours_ang": "1 Si at 2.496, 3 Si at 2.505", "move_off_the_site_ang": 0.02, "bader_charge_e": 1.2, "gap_on_a_mesh_that_misses_the_band_edges_eV": 0.97}}, {"height_ang": -1.97, "segregation_energy_eV": {"r2SCAN": -0.042, "HSE06": -0.035, "PBEsol": -0.033}, "r2SCAN": {"without_the_guest": {"stacking": "cubic", "neighbours_ang": "4 Si at 2.356"}, "neighbours_ang": "3 Si at 2.505, 1 Si at 2.517", "move_off_the_site_ang": 0.05, "bader_charge_e": 1.2, "gap_on_a_mesh_that_misses_the_band_edges_eV": 0.92}}, {"height_ang": -4.33, "segregation_energy_eV": {"r2SCAN": 0.008}, "r2SCAN": {"without_the_guest": {"stacking": "cubic", "neighbours_ang": "4 Si at 2.355"}, "neighbours_ang": "4 Si at 2.500", "move_off_the_site_ang": 0.01, "bader_charge_e": 1.2, "gap_on_a_mesh_that_misses_the_band_edges_eV": 0.93}}, {"height_ang": -5.11, "segregation_energy_eV": {"r2SCAN": 0.013}, "r2SCAN": {"without_the_guest": {"stacking": "cubic", "neighbours_ang": "4 Si at 2.355"}, "neighbours_ang": "4 Si at 2.502", "move_off_the_site_ang": 0.0, "bader_charge_e": 1.2, "gap_on_a_mesh_that_misses_the_band_edges_eV": 0.92}}, {"height_ang": -7.47, "segregation_energy_eV": {"r2SCAN": 0.001}, "r2SCAN": {"without_the_guest": {"stacking": "cubic", "neighbours_ang": "4 Si at 2.355"}, "neighbours_ang": "4 Si at 2.502", "move_off_the_site_ang": 0.0, "bader_charge_e": 1.2, "gap_on_a_mesh_that_misses_the_band_edges_eV": 0.92}}, {"height_ang": 8.25, "role": "the reference", "stands_at_eV": 0.0, "r2SCAN": {"without_the_guest": {"stacking": "cubic", "neighbours_ang": "4 Si at 2.355"}, "neighbours_ang": "4 Si at 2.503", "move_off_the_site_ang": 0.0, "bader_charge_e": 1.2, "gap_on_a_mesh_that_misses_the_band_edges_eV": 0.92}}], "change_in_the_fault's_energy_for_each_percent_of_those_sites_mJ_per_m2": {"about": "It's an estimate for dilute guests spread at random, with no segregation. One part sums the energies on the 8 atomic planes of Si nearest the fault, and is uncertain by about 0.5, from the reference alone. The other is from the fault's own stress, as each per cent changes the lattice by +0.154%, taken as alike along all axes.", "r2SCAN": -0.2, "its_parts": {"from_the_sites": -1.2, "from_the_lattice": 1.0}}, "relaxation_volume_at_the_reference_from_the_cell's_pressure_r2SCAN_ang3": 9.3, "clean_fault_r2SCAN": {"energy_mJ_per_m2": 19.0, "expansion_along_the_normal_ang": 0.017, "volume_for_each_site_ang3": 20.14}, "perfect_crystal_r2SCAN": {"space_group": "Fd-3m (227)", "unstrained_cell_to_which_the_indices_refer": {"a_ang": 5.44, "b_ang": 5.44, "c_ang": 5.44, "alpha": 90.0, "beta": 90.0, "gamma": 90.0}, "bulk_modulus_at_fixed_shape_and_sites_GPa": 98, "unstrained_gap_on_its_own_denser_mesh_eV": 0.78}, "structures_r2SCAN": {"about": "The atoms are those nearest the guest, in Å from it, with z along the fault's normal.", "cell_ang": [[11.54, -6.663, 0.0], [0.0, 13.325, 0.0], [0.0, 0.0, 37.723]], "at_a_height_of_-1.19_ang": ["Ti 0.000 0.000 0.000", "Si -0.001 -0.001 2.496", "Si 2.038 1.175 -0.863", "Si -2.038 1.175 -0.863", "Si -0.001 -2.352 -0.863", "Si 1.937 3.358 -0.018", "Si 3.877 -0.004 -0.018", "Si -3.878 -0.004 -0.018", "Si -1.938 3.359 -0.018", "Si -1.942 -3.358 -0.018", "Si 1.940 -3.359 -0.018", "Si 1.944 1.122 3.174", "Si -1.946 1.122 3.173", "Si 0.000 -2.248 3.174", "Si 1.940 1.120 -3.201", "Si -1.941 1.120 -3.201", "Si -0.001 -2.241 -3.201"], "at_the_reference": ["Ti 0.000 0.000 0.000", "Si 2.041 1.178 -0.841", "Si 0.000 -2.357 -0.839", "Si -2.042 1.177 -0.840", "Si 0.000 0.000 2.505", "Si 1.936 3.361 0.000", "Si 3.879 -0.004 0.001", "Si -1.938 3.360 0.000", "Si -3.880 -0.004 0.000", "Si -1.943 -3.359 0.001", "Si 1.942 -3.360 0.001", "Si -0.001 2.245 3.170", "Si 1.944 -1.123 3.171", "Si -1.945 -1.123 3.171", "Si 1.938 1.118 -3.179", "Si -0.001 -2.241 -3.179", "Si -1.941 1.118 -3.179"]}, "run_times": ["r²SCAN relaxation of the perfect crystal, in VASP (2 atoms): 40 s on 16 vCPUs (AMD EPYC).", "r²SCAN relaxation of a fault, with single points of it and of the perfect crystal, in VASP (24 atoms): 175 s on 32 vCPUs (Intel Xeon).", "a search of a guest's sites and forms on the learned potential PET-MAD (288 atoms): 143 s on 16 vCPUs (AMD EPYC).", "r²SCAN runs of the wide cell without a guest, in VASP, 2 runs (288 atoms): 926 to 2,987 s each on 32 vCPUs (AMD EPYC).", "r²SCAN relaxation and single point of a guest at one site, in VASP, 6 runs (288 atoms): 3,186 to 4,632 s each on 32 vCPUs (AMD EPYC).", "HSE06 single points on r²SCAN's structures, in VASP, 3 runs (288 atoms): 4,384 to 5,335 s each on 32 vCPUs (AMD EPYC).", "PBEsol search for the perfect crystal's volume, in VASP (2 atoms): 10 s on 16 vCPUs (Intel Xeon).", "PBEsol single points on r²SCAN's structures, in VASP, 3 runs (288 atoms): 1,678 to 5,462 s each on 32 vCPUs (AMD EPYC)."]}